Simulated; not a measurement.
{"series": "Wet etching by H₂PO₄⁻, with 3 further water molecules: Si–NHSiH₃, with OH or F on the centre", "what_changes": "the number of F groups on the centre", "about": "These values are gathered from the members' own records, and the series may have further members that aren't given here. A pair of members is compared in the methods that have both. The methods disagree on it if two put it in opposite orders, each by more than any stated margin, and it's otherwise too close to tell if one is within that margin. Signs are counted likewise. A percentage is null where the mean size is within the margin. Agreement between methods doesn't show that they're right.", "quantities": [{"quantity": "the free-energy barrier at 25 °C, in kJ/mol, as the largest rise from the separate reactants, their complex or an intermediate", "methods_and_checks": ["Each cluster is a free molecule, whose name gives the bond that breaks after a dash, or as atoms 1 and 2 of its SMILES, and one step's rate isn't a film's etch rate. The functionals' values are def2-TZVPD single points by PySCF 2.15.1, in SMD water unless another continuum is named, on B3LYP-D4's structures, which a learned potential proposed, and with B3LYP-D4's vibrations. Any CCSD(T) is Psi4 1.11's DLPNO, with MP2's correction to the basis limit and ωB97M-V's solvation. The separate reactants are the cluster alone, and the etchant with its waters, each at 1 mol/L but for water, which is pure. Every method's barrier is along the path whose top is the lowest found by ωB97M-V, though it may start from a minimum beside that path, and every method's highest free energy is on that same path, which needn't be the lowest by the other methods. These calculations missed their check against measurements. ωB97M-V's barriers are 13 kJ/mol (17%) off on average for molecules in water, and order 49 of 53 clearly different pairs rightly, but its differences are about as far off as the measured ones are large. Against films' etch rates it's 27 kJ/mol (30%) off for Si, Ge and their compounds, and 44 (54%) too low for metals' oxides. It orders only 24 of 35 clear pairs of films rightly, and wrongly makes nitride faster than silica in dilute HF, and Ge slower than Si in H₂O₂."], "members": [{"member": "Si(OH)₃–NHSiH₃", "note": "Associative.", "ωB97M-V": 60.9, "PBE0-D3(BJ)": 60.3, "r²SCAN-D4": 57.0, "LC-ωPBE-D3(BJ)": 58.0, "ωB97M-V in C-PCM": 63.4}, {"member": "Si(OH)₂F–NHSiH₃", "note": "Associative.", "ωB97M-V": 39.0, "PBE0-D3(BJ)": 36.0, "r²SCAN-D4": 33.0, "LC-ωPBE-D3(BJ)": 30.9, "ωB97M-V in C-PCM": 48.1}, {"member": "Si(OH)F₂–NHSiH₃", "note": "Associative.", "ωB97M-V": 21.9, "PBE0-D3(BJ)": 20.1, "r²SCAN-D4": 13.0, "LC-ωPBE-D3(BJ)": 21.3, "ωB97M-V in C-PCM": 26.7}, {"member": "SiF₃–NHSiH₃", "note": "Associative.", "ωB97M-V": 39.2, "PBE0-D3(BJ)": 37.8, "r²SCAN-D4": 34.7, "LC-ωPBE-D3(BJ)": 41.4, "ωB97M-V in C-PCM": 48.7}], "agreement": {"margin": 4.0, "all methods": {"on_each_member's_sign": {"agree": 4, "disagree": 0}, "on_each_pair's_order": {"agree": 5, "disagree": 0, "too_close_to_tell": 1}}, "PBE0-D3(BJ) against ωB97M-V": {"on_each_member's_sign": {"agree": 4, "disagree": 0}, "on_each_pair's_order": {"agree": 5, "disagree": 0, "too_close_to_tell": 1}, "mean_difference": -1.7, "mean_absolute_difference_as_percent_of_the_mean_size": 4.2, "mean_absolute_difference_in_changes_between_members_as_percent_of_their_mean_size": 6.5}, "r²SCAN-D4 against ωB97M-V": {"on_each_member's_sign": {"agree": 4, "disagree": 0}, "on_each_pair's_order": {"agree": 5, "disagree": 0, "too_close_to_tell": 1}, "mean_difference": -5.82, "mean_absolute_difference_as_percent_of_the_mean_size": 14.5, "mean_absolute_difference_in_changes_between_members_as_percent_of_their_mean_size": 14.1}, "LC-ωPBE-D3(BJ) against ωB97M-V": {"on_each_member's_sign": {"agree": 4, "disagree": 0}, "on_each_pair's_order": {"agree": 5, "disagree": 0, "too_close_to_tell": 1}, "mean_difference": -2.35, "mean_absolute_difference_as_percent_of_the_mean_size": 8.6, "mean_absolute_difference_in_changes_between_members_as_percent_of_their_mean_size": 28.3}, "ωB97M-V in C-PCM against ωB97M-V": {"on_each_member's_sign": {"agree": 4, "disagree": 0}, "on_each_pair's_order": {"agree": 5, "disagree": 0, "too_close_to_tell": 1}, "mean_difference": 6.48, "mean_absolute_difference_as_percent_of_the_mean_size": 16.1, "mean_absolute_difference_in_changes_between_members_as_percent_of_their_mean_size": 21.6}}}, {"quantity": "the path's highest free energy above the separate reactants at 25 °C, in kJ/mol", "methods_and_checks": ["Each cluster is a free molecule, whose name gives the bond that breaks after a dash, or as atoms 1 and 2 of its SMILES, and one step's rate isn't a film's etch rate. The functionals' values are def2-TZVPD single points by PySCF 2.15.1, in SMD water unless another continuum is named, on B3LYP-D4's structures, which a learned potential proposed, and with B3LYP-D4's vibrations. Any CCSD(T) is Psi4 1.11's DLPNO, with MP2's correction to the basis limit and ωB97M-V's solvation. The separate reactants are the cluster alone, and the etchant with its waters, each at 1 mol/L but for water, which is pure. Every method's barrier is along the path whose top is the lowest found by ωB97M-V, though it may start from a minimum beside that path, and every method's highest free energy is on that same path, which needn't be the lowest by the other methods. These calculations missed their check against measurements. ωB97M-V's barriers are 13 kJ/mol (17%) off on average for molecules in water, and order 49 of 53 clearly different pairs rightly, but its differences are about as far off as the measured ones are large. Against films' etch rates it's 27 kJ/mol (30%) off for Si, Ge and their compounds, and 44 (54%) too low for metals' oxides. It orders only 24 of 35 clear pairs of films rightly, and wrongly makes nitride faster than silica in dilute HF, and Ge slower than Si in H₂O₂."], "members": [{"member": "Si(OH)₃–NHSiH₃", "ωB97M-V": 60.9, "PBE0-D3(BJ)": 58.1, "r²SCAN-D4": 53.9, "LC-ωPBE-D3(BJ)": 58.0, "ωB97M-V in C-PCM": 59.7}, {"member": "Si(OH)₂F–NHSiH₃", "ωB97M-V": 39.0, "PBE0-D3(BJ)": 28.2, "r²SCAN-D4": 24.4, "LC-ωPBE-D3(BJ)": 28.9, "ωB97M-V in C-PCM": 41.6}, {"member": "Si(OH)F₂–NHSiH₃", "ωB97M-V": 21.6, "PBE0-D3(BJ)": 16.1, "r²SCAN-D4": 9.0, "LC-ωPBE-D3(BJ)": 15.6, "ωB97M-V in C-PCM": 21.4}, {"member": "SiF₃–NHSiH₃", "ωB97M-V": 22.8, "PBE0-D3(BJ)": 22.0, "r²SCAN-D4": 20.7, "LC-ωPBE-D3(BJ)": 22.8, "ωB97M-V in C-PCM": 26.5}], "agreement": {"margin": 4.0, "all methods": {"on_each_member's_sign": {"agree": 4, "disagree": 0}, "on_each_pair's_order": {"agree": 4, "disagree": 0, "too_close_to_tell": 2}}, "PBE0-D3(BJ) against ωB97M-V": {"on_each_member's_sign": {"agree": 4, "disagree": 0}, "on_each_pair's_order": {"agree": 5, "disagree": 0, "too_close_to_tell": 1}, "mean_difference": -4.97, "mean_absolute_difference_as_percent_of_the_mean_size": 13.8, "mean_absolute_difference_in_changes_between_members_as_percent_of_their_mean_size": 24.4}, "r²SCAN-D4 against ωB97M-V": {"on_each_member's_sign": {"agree": 4, "disagree": 0}, "on_each_pair's_order": {"agree": 4, "disagree": 0, "too_close_to_tell": 2}, "mean_difference": -9.08, "mean_absolute_difference_as_percent_of_the_mean_size": 25.2, "mean_absolute_difference_in_changes_between_members_as_percent_of_their_mean_size": 32.1}, "LC-ωPBE-D3(BJ) against ωB97M-V": {"on_each_member's_sign": {"agree": 4, "disagree": 0}, "on_each_pair's_order": {"agree": 5, "disagree": 0, "too_close_to_tell": 1}, "mean_difference": -4.75, "mean_absolute_difference_as_percent_of_the_mean_size": 13.2, "mean_absolute_difference_in_changes_between_members_as_percent_of_their_mean_size": 24.9}, "ωB97M-V in C-PCM against ωB97M-V": {"on_each_member's_sign": {"agree": 4, "disagree": 0}, "on_each_pair's_order": {"agree": 5, "disagree": 0, "too_close_to_tell": 1}, "mean_difference": 1.23, "mean_absolute_difference_as_percent_of_the_mean_size": 5.3, "mean_absolute_difference_in_changes_between_members_as_percent_of_their_mean_size": 13.0}}}]}